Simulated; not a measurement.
{"subject": "Segregation of Mg to the (11-24)[1-100] symmetric tilt boundary of Ru (hcp)", "series": ["Guests at the (11-24)[1-100] symmetric tilt boundary of Ru (hcp), in which the guest changes", "Mg at the grain boundaries of Ru (hcp), in which the boundary changes", "Mg at the (11-24)[1-100] symmetric tilt boundary of hcp metals, in which the host changes"], "method": "Plane-wave PAW r²SCAN, at a cutoff of 450 eV, with no spin–orbit coupling, zero-point energy or entropy. The periodic cell has 120 sites and one guest for every 0.65 nm² of the boundary, 8.3 Å from its images. Its size is fixed, and its second boundary, whose atoms are held, is 12.9 Å away. The learned potential PET-MAD proposed forms at the boundary from 20 starts. r²SCAN relaxed 6 of those forms, mostly the likeliest to be lowest. The perfect crystal, in a cell of 96 sites, was searched likewise. The starts had the guest both on sites and in holes, and an atom that it replaces goes to the perfect crystal. A guest beside a vacancy wasn't tried, and a large one may lie lower there. Relaxations ran to 0.015 eV/Å, looser than the program's default, on 6 k-points with a Gaussian smearing of 0.25 eV. Each energy is a single point on 34 k-points, at a smearing of 0.15 eV, with a search for lower electronic states, extrapolated to no smearing. In those the program solves a few k-points and interpolates to the rest, which isn't its default, and the search's trials take a coarser mesh. The other cells' meshes are about as dense. The other methods are such single points on r²SCAN's lowest structures, scaled to their own volume of Ru: PBEsol (360 eV, lengths × 0.9954) and RPBE (360 eV, lengths × 1.0116). Neighbours are an element's atoms up to 1.25 times as far as its nearest. A segregation energy is a form's energy less that of the guest's lowest form in the perfect crystal, so a negative one means that the boundary binds it. Whether the guest would dissolve or precipitate isn't tested.", "known_errors": "In our tests on 14 cases in metals, twice the area moved the lowest segregation energy by 0.04 eV on average (6% of the mean size, and at most 0.20 eV), and the change in the work of separation by 0.05 eV on average (5% of the mean size, and at most 0.39 eV). Harder searches on other potentials found a form over 0.05 eV lower, in the bulk or at the boundary, in none of 40 random cases, and on the faces in 1 of 40.", "lab_check": "This sort missed its lab check, of segregation energies in metals. Differences between guests' enthalpies in one metal were off by 0.43 eV, or 139% of their measured size. The median of three of our higher-energy boundaries stood for a polycrystal. Ours is the lowest site's energy at 0 K, while a measurement is made hot, and averages over many sites.", "clean_boundary": {"method": "r²SCAN", "crystal": "hcp", "disorientation_deg": 76.47, "energy_J_m2": 1.985, "excess_volume_A": 0.33, "work_of_separation_J_m2": 5.03, "roomiest_hole_radius_A": 2.19, "roomiest_hole_radius_in_the_bulk_A": 1.89, "repeat_in_coincidence_cells": 1, "found_by": "A search of 1,062 trials on interatomic potentials, ranked by the learned PET-MAD, varied the grains' slide, the boundary's number of atoms and its repeat, at the crystal's composition. r²SCAN relaxed the lowest candidates, and this is the lowest of those that ended soundly, or the simplest that ties with it."}, "in_the_perfect_crystal": [{"form": "in place of Ru", "r²SCAN": {"site_without_the_guest": {"neighbours": "12 Ru at a mean 2.67 Å", "Voronoi_volume_A3": 13.5}, "guest_to_neighbours_A": {"Ru": [2.69, 2.69, 2.69, 2.69, 2.69, 2.69, 2.74, 2.74, 2.74, 2.74, 2.74, 2.74]}, "guest_Voronoi_volume_A3": 14.1, "largest_move_of_the_host_A": 0.05, "guest_Bader_charge_e": 1.6}}], "at_the_boundary": [{"form": "in place of Ru, on the plane (the roomiest site)", "such_places_per_nm2": 6.2, "r²SCAN": {"site_without_the_guest": {"neighbours": "12 Ru at a mean 2.77 Å", "Voronoi_volume_A3": 15.5}, "guest_to_neighbours_A": {"Ru": [2.79, 2.79, 2.8, 2.8, 2.81, 2.81, 2.82, 2.82, 2.82, 2.82, 2.84, 2.84]}, "guest_Voronoi_volume_A3": 16.3, "largest_move_of_the_host_A": 0.1, "guest_Bader_charge_e": 1.59}}, {"form": "in place of Ru, 1.8 Å from the plane", "such_places_per_nm2": 12.4, "r²SCAN": {"site_without_the_guest": {"neighbours": "11 Ru at a mean 2.68 Å", "Voronoi_volume_A3": 14.6}, "guest_off_that_site_A": 0.31, "guest_to_neighbours_A": {"Ru": [2.62, 2.67, 2.71, 2.71, 2.72, 2.79, 2.8, 2.81, 2.9, 2.94, 2.97]}, "guest_Voronoi_volume_A3": 16.0, "largest_move_of_the_host_A": 0.19, "guest_Bader_charge_e": 1.6}}, {"form": "in place of Ru, 1.2 Å from the plane", "such_places_per_nm2": 12.4, "r²SCAN": {"site_without_the_guest": {"neighbours": "10 Ru at a mean 2.63 Å", "Voronoi_volume_A3": 14.0}, "guest_to_neighbours_A": {"Ru": [2.39, 2.56, 2.6, 2.63, 2.69, 2.7, 2.7, 2.79, 2.81, 2.85]}, "guest_Voronoi_volume_A3": 14.8, "largest_move_of_the_host_A": 0.09, "guest_Bader_charge_e": 1.57}}, {"form": "in place of Ru, 3.6 Å from the plane (the tightest site)", "such_places_per_nm2": 12.4, "r²SCAN": {"site_without_the_guest": {"neighbours": "12 Ru at a mean 2.67 Å", "Voronoi_volume_A3": 13.4}, "guest_to_neighbours_A": {"Ru": [2.55, 2.62, 2.64, 2.67, 2.68, 2.72, 2.74, 2.74, 2.75, 2.76, 2.82, 2.83]}, "guest_Voronoi_volume_A3": 14.0, "largest_move_of_the_host_A": 0.08, "guest_Bader_charge_e": 1.59}}, {"form": "in place of Ru, 2.6 Å from the plane", "such_places_per_nm2": 12.4, "r²SCAN": {"site_without_the_guest": {"neighbours": "12 Ru at a mean 2.68 Å", "Voronoi_volume_A3": 13.6}, "guest_to_neighbours_A": {"Ru": [2.58, 2.63, 2.68, 2.68, 2.69, 2.69, 2.7, 2.72, 2.74, 2.8, 2.81, 2.86]}, "guest_Voronoi_volume_A3": 14.1, "largest_move_of_the_host_A": 0.13, "guest_Bader_charge_e": 1.59}}, {"form": "interstitial, on the plane", "such_places_per_nm2": 6.2, "r²SCAN": {"nearest_site_of_the_clean_cell_A": 2.07, "guest_to_neighbours_A": {"Ru": [2.35, 2.35, 2.47, 2.47, 2.48, 2.48, 2.54, 2.65, 2.73]}, "guest_Voronoi_volume_A3": 12.1, "largest_move_of_the_host_A": 0.3, "guest_Bader_charge_e": 1.56}}], "cohesion": {"method": "The cell is parted at the weakest cut that was found for the clean boundary (others may be as weak) by 13 Å of vacuum, with a dipole correction, and relaxed. The change in the work of separation is the guest's energy on the faces less that in its lowest form at the boundary (Rice and Wang's measure), so a positive one strengthens it and a negative one embrittles it. This is ideal brittle parting, with no plasticity, and it matters only as far as the guest gathers there. r²SCAN relaxed 2 of the potential's forms on the faces. Some places that would also draw an added Ru atom out of the perfect crystal aren't counted for an added guest.", "lab_check": "This sort passed its lab check, of the sign of a guest's effect on cohesion in metals. Most of those measurements are loose, and the size of the change is unchecked.", "doubts": ["Some of these results are doubtful; see the notes after them."], "with_the_guest_in_its_lowest_form_on_or_just_under_either_face": {"form": "in place of Ru, 0.3 Å beyond the outermost plane of a face", "r²SCAN": {"site_without_the_guest": {"neighbours": "6 Ru at a mean 2.60 Å"}, "guest_off_that_site_A": 0.34, "guest_to_neighbours_A": {"Ru": [2.77, 2.78, 2.79, 2.82, 2.84, 2.9]}, "largest_move_of_the_host_A": 0.09, "guest_Bader_charge_e": 1.42, "change_in_work_function_eV": -0.27, "segregation_energy_eV": -2.5}, "change_in_work_of_separation_eV_per_guest": {"r²SCAN": -1.46, "PBEsol": -1.73, "RPBE": -1.3}, "at_this_coverage": {"r²SCAN": {"J_m2": -0.36, "percent_of_the_clean_work": -7.2}}, "agreement": "The methods agree on the sign. In r²SCAN, PBEsol and RPBE it lowers the work of separation of the boundary. They span 0.43 eV, or 25% of the largest."}, "with_the_guest_left_where_that_cut_finds_it": "the same form", "notes_on_the_results": {"doubts": ["In r²SCAN, on the faces, the cell without the guest is magnetic, which may be an artefact."]}}, "structure": {"about": "The lowest form at the boundary, relaxed in r²SCAN, in Å, from the guest outwards. The boundary is normal to z.", "cell": [[4.684, -6.886, 0.0], [4.684, 6.886, 0.0], [0.0, 0.0, 25.767]], "atoms": "Mg 0.00 0.00 0.00; Ru 0.02 -2.09 1.85; Ru 0.02 -2.09 -1.85; Ru -1.54 1.40 -1.87; Ru -1.54 1.40 1.87; Ru 0.80 0.31 -2.68; Ru 0.80 0.31 2.68; Ru -2.35 -1.04 1.16; Ru -2.35 -1.05 -1.16; Ru 0.80 2.45 -1.16; Ru 0.80 2.45 1.16; Ru 2.38 -1.03 -1.16; Ru 2.38 -1.03 1.16; Ru -1.54 3.38 0.00; Ru -1.51 -3.48 0.00; Ru 3.15 1.39 -1.78; Ru 3.15 1.39 1.78; Ru -1.50 -0.75 3.56; Ru -1.50 -0.75 -3.56; Ru 0.00 2.68 3.57; Ru 0.00 2.68 -3.57; Ru -2.28 -3.15 2.63; Ru -2.29 -3.15 -2.63; Ru 0.82 -4.48 1.16; Ru 0.81 -4.48 -1.16; Ru -3.91 0.30 2.63; Ru -3.91 0.30 -2.63; Ru 2.39 -3.15 2.62; Ru 2.39 -3.15 -2.63; Ru 0.81 -1.83 4.36; Ru 0.81 -1.83 -4.36; Ru 3.18 -0.76 -3.57; Ru 3.18 -0.76 3.57; Ru -0.01 4.85 -1.78; Ru 0.00 4.85 1.78; Ru -2.32 1.62 4.36; Ru -2.32 1.62 -4.36; Ru 2.38 1.62 -4.35; Ru 2.38 1.62 4.35; Ru 0.03 0.56 5.21; Ru 0.03 0.56 -5.21; Ru -0.01 -4.19 3.55; Ru -0.01 -4.19 -3.56; Ru -1.54 -2.88 5.20; Ru -1.54 -2.89 -5.20; Ru -2.32 -0.51 6.01; Ru -2.32 -0.51 -6.01; Ru 2.37 -0.51 -6.02; Ru 2.37 -0.51 6.02; Ru 0.81 5.06 -4.34; Ru 0.81 5.06 4.34; Ru -1.54 4.00 5.20; Ru -1.54 4.00 -5.20; Ru 0.82 2.93 6.02; Ru 0.82 2.93 -6.02; Ru 0.01 6.86 0.00; Ru 0.02 -1.56 6.88; Ru 0.02 -1.56 -6.88; Ru 0.81 -3.95 6.02; Ru 0.81 -3.96 -6.02; Ru -1.53 1.88 6.88; Ru -1.53 1.88 -6.88; Ru 0.80 0.81 7.71; Ru 0.80 0.82 -7.71; Ru 3.16 1.89 6.88; Ru 3.16 1.88 -6.88; Ru 0.04 -6.33 5.20; Ru 0.03 -6.33 -5.20; Ru -2.31 -2.63 7.70; Ru -2.31 -2.63 -7.70; Ru 2.38 -2.63 -7.70; Ru 2.38 -2.63 7.70; Ru -3.88 0.81 7.70; Ru -3.88 0.81 -7.70; Ru -1.53 -0.24 8.55; Ru -1.53 -0.24 -8.55; Ru 0.02 5.32 6.88; Ru 0.02 5.32 -6.88; Ru 3.15 -0.24 8.55; Ru 3.15 -0.24 -8.56; Ru 0.03 3.20 8.55; Ru 0.03 3.20 -8.55; Ru 0.03 -3.69 8.55; Ru 0.03 -3.69 -8.55; Ru 0.85 -1.31 9.33; Ru 0.85 -1.31 -9.33; Ru 2.33 2.14 9.33; Ru 2.33 2.14 -9.33; Ru -2.35 2.14 9.33; Ru -2.35 2.14 -9.33; Ru 0.06 1.08 10.27; Ru 0.06 1.08 -10.27; Ru -1.56 -2.37 10.27; Ru -1.56 -2.37 -10.27; Ru 0.85 5.58 9.33; Ru 0.85 5.58 -9.33; Ru -1.56 4.52 10.27; Ru -1.56 4.52 -10.27; Ru -2.33 -0.03 11.10; Ru -2.33 -0.03 -11.10; Ru 2.35 -0.03 11.10; Ru 2.35 -0.03 -11.10; Ru 0.83 3.41 11.10; Ru 0.83 3.41 -11.10; Ru 0.83 -3.47 11.10; Ru 0.83 -3.47 -11.10; Ru 0.03 -1.05 11.72; Ru 0.03 -1.05 -11.72; Ru 0.06 -5.81 10.27; Ru 0.06 -5.81 -10.27; Ru -1.53 2.40 11.72; Ru -1.53 2.40 -11.72; Ru -1.53 -4.49 11.72; Ru -1.53 -4.49 -11.72; Ru 0.82 1.40 12.88; Ru 0.03 5.84 11.72; Ru 0.03 5.84 -11.72; Ru -2.32 -2.04 12.88; Ru 2.36 -2.04 12.88; Ru 0.82 -5.48 12.88"}, "run_times": ["relaxations with the learned potential PET-MAD, which propose the guest's sites, 3 runs (96 to 120 atoms): 81 to 184 s each on 16 vCPUs (AMD EPYC, Intel Xeon).", "r²SCAN relaxation, 12 runs (96 to 121 atoms): 79 to 1,358 s each on 8 vCPUs (AMD EPYC, Intel Xeon).", "r²SCAN single point, with a search for lower electronic states, in the DFT code, 2 runs (96 atoms): 659 to 940 s each on 8 vCPUs (AMD EPYC).", "PBEsol stresses of the perfect crystal, for its lattice, in the DFT code (2 atoms): 13 s on 16 vCPUs (AMD EPYC).", "PBEsol single point, with a search for lower electronic states, in the DFT code, 2 runs (96 atoms): 295 to 524 s each on 8 vCPUs (AMD EPYC).", "RPBE stresses of the perfect crystal, for its lattice, in the DFT code (2 atoms): 13 s on 16 vCPUs (AMD EPYC).", "RPBE single point, with a search for lower electronic states, in the DFT code, 2 runs (96 atoms): 255 to 460 s each on 8 vCPUs (AMD EPYC).", "r²SCAN single point, with a search for lower electronic states, in the DFT code, 2 runs (120 atoms): 40 to 103 s each on one H200.", "r²SCAN single point, with a search for lower electronic states, in the DFT code, 6 runs (120 to 121 atoms): 514 to 1,028 s each on 16 vCPUs (AMD EPYC, Intel Xeon, Intel Xeon 6975P-C).", "PBEsol single point, with a search for lower electronic states, in the DFT code, 2 runs (120 atoms): 270 to 427 s each on 16 vCPUs (AMD EPYC, Intel Xeon 6975P-C).", "RPBE single point, with a search for lower electronic states, in the DFT code, 2 runs (120 atoms): 363 to 392 s each on 16 vCPUs (AMD EPYC, Intel Xeon 6975P-C).", "r²SCAN relaxation, 3 runs (120 atoms): 705 to 3,750 s each on 16 vCPUs (AMD EPYC, Intel Xeon, Intel Xeon 6975P-C).", "r²SCAN relaxation, 3 runs (120 atoms): 24 to 62 s each on one H100.", "r²SCAN single point, with a search for lower electronic states, in the DFT code, 2 runs (120 atoms): 123 to 183 s each on one H100.", "PBEsol single point, with a search for lower electronic states, in the DFT code (120 atoms): 35 s on one H100.", "PBEsol single point, with a search for lower electronic states, in the DFT code (120 atoms): 29 s on one H200.", "RPBE single point, with a search for lower electronic states, in the DFT code (120 atoms): 43 s on one H100.", "RPBE single point, with a search for lower electronic states, in the DFT code (120 atoms): 47 s on one H200."]}